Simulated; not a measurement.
{"material": "P-3m1 Nd₂O₂Se(01-11) on P4/nmm SnO(001)", "family": "junctions of semiconductors and insulators", "design": {"substrate": "SnO", "film": "Nd2O2Se", "fit": 1}, "method": "One abrupt interface between two stoichiometric slabs in vacuum, at 0 K, with the film strained to the substrate. Indices are on the axes of each space group's standard setting. Each crystal was relaxed beforehand in r²SCAN+rVV10 in VASP. The learned potential PET-MAD ranked its faces and endings, and with D3 chose the arrangement, and but for magnetic metals and some other magnets set the film's thinning and inner displacements and each slab's far face, which DFT holds as they are. r²SCAN+rVV10 in our DFT code (PAW, 480 eV, dipole correction) relaxed up to 6 Å on each side of the interface, and the same atoms of each slab alone, for up to three pairs of endings. The values are those of the pair with the highest work of separation less the cost of its two cuts, which is the potential's less what the bare slabs gain in DFT. Band edges are those of the unstrained bulk crystals in HSE06, plus any spin–orbit shift from r²SCAN in VASP, lined up by the atoms' potentials in each slab's middle, and followed to the interface along any field there.", "check_against_measurements": {"summary": "The valence offsets were compared with published measurements on 103 pairs, whatever face was measured, and the conduction offsets on 40, many of them derived from measured gaps. They were 0.91 and 0.93 eV off (root mean square). Half of the valence offsets were within 0.38 eV, but 19 missed by over 1 eV, and the worst by 3.9 eV. Sorted afterwards, those with a face that is said to be made neutral by a partly filled plane, or with a warning of a field, did no better than predicting no change, and those with a gap of over 6 eV were about 1.2 eV off. The work and the dipole are unchecked. About a fifth of the library was added after this comparison: most of its magnets, ordered alloys and semimetals, every crystal of over 24 atoms, and those with Pr, Nd or a noble gas.", "properties": {"valence offset": {"bar": "missed, with a mean error in a change of 0.92 eV, against a bar of 0.35 and 1.76 for predicting no change", "least_change_taken_as_resolved": "0.95 eV"}, "conduction offset": {"bar": "missed, with a mean error in a change of 0.70 eV, against a bar of 0.35 and 1.42 for predicting no change", "least_change_taken_as_resolved": "0.95 eV"}}}, "warnings": ["The 4f electrons of Nd are held in the core, as for a trivalent atom, by pslibrary's PAW files with an added f projector that was set by agreement with VASP.", "In real Nd₂O₂Se, 4f levels can lie inside this gap, which may then be narrower, and neither code has them.", "Nothing tests how far the two crystals would react in time, or whether this interface could be grown. Other faces, endings or oxygen contents can give very different values."], "caution": "Some of these results are doubtful; see the notes after them.", "substrate": {"formula": "SnO", "space_group": "P4/nmm", "lattice_lengths_A": [3.797, 3.797, 4.771], "face": "(001)", "cells_in_the_ending": 1, "outer_planes_before_relaxing": "Sn, O₂ at 1.2 Å, Sn at 2.3 Å", "on_the_relaxed_bare_face": "each element's outermost atom lies at a depth of 0.0 Å for Sn and 1.2 Å for O", "hse06_gap_eV": 0.24, "r2scan_rvv10_gap_without_spin_orbit_coupling_eV": -0.01, "spin_orbit_coupling_included": true, "bare_ionisation_energy_eV": 4.37, "bare_electron_affinity_eV": 4.13}, "film": {"formula": "Nd2O2Se", "space_group": "P-3m1", "lattice_lengths_A": [3.991, 3.991, 7.023], "face": "(01-11)", "cells_in_the_ending": 1, "outer_planes_before_relaxing": "O, Nd₂Se at 0.9 Å, O at 1.8 Å", "on_the_relaxed_bare_face": "each element's outermost atom lies at a depth of 0.0 Å for O, 0.6 Å for Se and 0.7 Å for Nd", "note": "The lattice lengths are the unstrained crystal's, and the bare levels the strained film's.", "hse06_gap_eV": 2.98, "r2scan_rvv10_gap_without_spin_orbit_coupling_eV": 2.46, "spin_orbit_coupling_included": true, "bare_ionisation_energy_eV": 5.35, "bare_electron_affinity_eV": 2.36}, "fit": "2 cells of Nd₂O₂Se(01-11) on 4 of SnO(001), with [2-1-10] along [100], in 57.7 Å² and 140 atoms; the film is strained by −3.0% and −4.8% in the plane and +3.0% along its normal", "values": {"valence_offset_eV": -0.63, "conduction_offset_eV": 2.11, "work_of_separation_J_per_m2": 0.43, "shortest_distance_across_A": 3.29, "interface_dipole_eV": 0.34, "alignment": "straddling (type I), with the lower conduction edge in SnO and the higher valence edge in SnO"}, "standard_errors": {}, "definitions": {"valence_offset_eV": "The film's valence edge less the substrate's.", "conduction_offset_eV": "The film's conduction edge less the substrate's.", "work_of_separation_J_per_m2": "The energy to part the interface into two relaxed slabs, with the film still strained.", "shortest_distance_across_A": "The shortest distance between an atom of the substrate and one of the film.", "interface_dipole_eV": "How far joining raises the film's levels against the substrate's, from where a common vacuum level puts them."}, "search": ["the learned potential PET-MAD, with D3's dispersion, relaxed 32 placings, and has a work of separation of 0.46 J/m² for this one", "SnO ends, before relaxing and in one cell of its face, in Sn, O₂ at 1.2 Å, Sn at 2.3 Å", "Nd₂O₂Se ends, before relaxing and in one cell of its face, in O, Nd₂Se at 0.9 Å, O at 1.8 Å", "the potential has no spin, and was given La in place of Nd"], "other_endings": [], "bonding": "shortest distance across 3.29 Å (O–Sn, the film's atom first); contacts within 1.17 times their covalent radii and 0.7 Å of both atoms' shortest: Nd–Sn 6.9 per nm² at 3.50–3.78 Å", "structure": {"cell_A": [[3.797, 0.0, 0.0], [0.0, 15.189, 0.0], [0.0, 0.0, 56.0]], "symbols": "Sn O O Sn Sn O O Sn Sn O O Sn Sn O O Sn Sn O O Sn Sn O O Sn Sn O O Sn Sn O O Sn Sn O O Sn Sn O O Sn Sn O O Sn Sn O O Sn Sn O O Sn Sn O O Sn Sn O O Sn Sn O O Sn Sn O O Sn Sn O O Sn Sn O O Sn Sn O O Sn O Nd Se Nd O O Nd Se Nd O O Nd Se Nd O O Nd Se Nd O O Nd Se Nd O O Nd Se Nd O O Nd Se Nd O O Nd Se Nd O O Nd Se Nd O O Nd Se Nd O O Nd Se Nd O O Nd Se Nd O", "substrate_atoms": 80, "positions_from_the_learned_potential_A": [[3.79, 1.9, 6.89], [3.79, 0.0, 8.05], [1.89, 1.9, 8.05], [1.89, 0.0, 9.2], [0.0, 1.9, 11.79], [0.0, 0.0, 12.94], [1.9, 1.9, 12.94], [1.9, 0.0, 14.09], [0.0, 1.9, 16.56], [0.0, 0.0, 17.71], [1.9, 1.9, 17.71], [1.9, 0.0, 18.86], [0.0, 1.9, 21.33], [0.0, 0.0, 22.48], [1.9, 1.9, 22.48], [1.9, 0.0, 23.64], [3.79, 1.91, 26.24], [3.76, 15.18, 27.37], [1.9, 1.91, 27.41], [1.86, 15.17, 28.51], [3.79, 5.7, 6.89], [3.79, 3.8, 8.05], [1.89, 5.7, 8.05], [1.89, 3.8, 9.2], [0.0, 5.7, 11.79], [0.0, 3.8, 12.94], [1.9, 5.7, 12.94], [1.9, 3.8, 14.09], [0.0, 5.7, 16.56], [0.0, 3.8, 17.71], [1.9, 5.7, 17.71], [1.9, 3.8, 18.86], [0.0, 5.7, 21.33], [0.0, 3.8, 22.48], [1.9, 5.7, 22.48], [1.9, 3.8, 23.64], [0.04, 5.67, 26.22], [0.02, 3.8, 27.42], [1.93, 5.68, 27.38], [1.93, 3.8, 28.56], [3.79, 9.5, 6.89], [3.79, 7.6, 8.05], [1.89, 9.5, 8.05], [1.89, 7.6, 9.2], [0.0, 9.49, 11.79], [0.0, 7.59, 12.94], [1.9, 9.49, 12.94], [1.9, 7.59, 14.09], [0.0, 9.49, 16.56], [0.0, 7.59, 17.71], [1.9, 9.49, 17.71], [1.9, 7.59, 18.86], [0.0, 9.49, 21.33], [0.0, 7.59, 22.48], [1.9, 9.49, 22.48], [1.9, 7.59, 23.64], [0.02, 9.51, 26.25], [0.06, 7.58, 27.36], [1.92, 9.5, 27.41], [1.95, 7.57, 28.5], [3.79, 13.29, 6.89], [3.79, 11.4, 8.05], [1.89, 13.29, 8.05], [1.89, 11.4, 9.2], [0.0, 13.29, 11.79], [0.0, 11.39, 12.94], [1.9, 13.29, 12.94], [1.9, 11.39, 14.09], [0.0, 13.29, 16.56], [0.0, 11.39, 17.71], [1.9, 13.29, 17.71], [1.9, 11.39, 18.86], [0.0, 13.29, 21.33], [0.0, 11.39, 22.48], [1.9, 13.29, 22.48], [1.9, 11.39, 23.64], [3.78, 13.27, 26.23], [3.79, 11.39, 27.43], [1.88, 13.27, 27.38], [1.89, 11.4, 28.57], [0.99, 2.55, 49.11], [2.88, 3.66, 48.46], [2.88, 13.58, 48.63], [0.98, 0.56, 48.02], [2.88, 1.62, 47.16], [2.89, 4.19, 46.04], [0.99, 5.24, 45.14], [0.98, 15.07, 45.0], [2.88, 2.12, 44.86], [0.98, 3.2, 43.97], [0.99, 5.71, 42.72], [0.99, 14.38, 41.86], [2.88, 1.4, 41.75], [0.98, 3.6, 41.64], [2.88, 4.68, 40.78], [0.99, 14.78, 39.53], [2.89, 0.68, 38.67], [0.99, 2.88, 38.55], [2.88, 5.08, 38.44], [2.88, 13.76, 37.58], [2.89, 1.09, 36.29], [0.99, 2.17, 35.43], [2.88, 4.4, 35.29], [2.89, 14.22, 35.12], [1.0, 0.1, 34.26], [0.99, 2.66, 33.11], [2.86, 3.71, 32.21], [0.93, 5.92, 31.86], [1.03, 0.61, 31.85], [2.94, 1.7, 31.14], [2.88, 10.14, 49.11], [0.98, 11.26, 48.46], [0.98, 5.98, 48.63], [2.88, 8.15, 48.02], [0.98, 9.22, 47.16], [0.99, 11.79, 46.04], [2.88, 12.84, 45.14], [2.88, 7.47, 45.0], [0.98, 9.71, 44.86], [2.88, 10.8, 43.97], [2.89, 13.3, 42.72], [2.89, 6.79, 41.86], [0.99, 8.99, 41.75], [2.88, 11.2, 41.64], [0.98, 12.28, 40.78], [2.89, 7.19, 39.53], [0.99, 8.27, 38.67], [2.88, 10.47, 38.55], [0.98, 12.68, 38.44], [0.98, 6.16, 37.58], [0.98, 8.68, 36.29], [2.88, 9.76, 35.43], [0.99, 12.0, 35.29], [0.97, 6.63, 35.12], [2.87, 7.7, 34.26], [2.88, 10.26, 33.11], [1.0, 11.3, 32.21], [2.93, 13.51, 31.85], [2.83, 8.2, 31.85], [0.93, 9.3, 31.14]], "relaxed_positions_A": [[3.79, 1.9, 6.89], [3.79, 0.0, 8.05], [1.89, 1.9, 8.05], [1.89, 0.0, 9.2], [0.0, 1.9, 11.79], [0.0, 0.0, 12.94], [1.9, 1.9, 12.94], [1.9, 0.0, 14.09], [0.0, 1.9, 16.56], [0.0, 0.0, 17.71], [1.9, 1.9, 17.71], [1.9, 0.0, 18.86], [0.0, 1.9, 21.33], [0.0, 0.0, 22.48], [1.9, 1.9, 22.48], [1.9, 0.0, 23.64], [3.78, 1.91, 26.18], [3.75, 15.19, 27.31], [1.89, 1.91, 27.33], [1.86, 15.18, 28.46], [3.79, 5.7, 6.89], [3.79, 3.8, 8.05], [1.89, 5.7, 8.05], [1.89, 3.8, 9.2], [0.0, 5.7, 11.79], [0.0, 3.8, 12.94], [1.9, 5.7, 12.94], [1.9, 3.8, 14.09], [0.0, 5.7, 16.56], [0.0, 3.8, 17.71], [1.9, 5.7, 17.71], [1.9, 3.8, 18.86], [0.0, 5.7, 21.33], [0.0, 3.8, 22.48], [1.9, 5.7, 22.48], [1.9, 3.8, 23.64], [0.03, 5.68, 26.18], [0.02, 3.8, 27.35], [1.93, 5.68, 27.33], [1.92, 3.79, 28.5], [3.79, 9.5, 6.89], [3.79, 7.6, 8.05], [1.89, 9.5, 8.05], [1.89, 7.6, 9.2], [0.0, 9.49, 11.79], [0.0, 7.59, 12.94], [1.9, 9.49, 12.94], [1.9, 7.59, 14.09], [0.0, 9.49, 16.56], [0.0, 7.59, 17.71], [1.9, 9.49, 17.71], [1.9, 7.59, 18.86], [0.0, 9.49, 21.33], [0.0, 7.59, 22.48], [1.9, 9.49, 22.48], [1.9, 7.59, 23.64], [0.02, 9.5, 26.18], [0.06, 7.59, 27.31], [1.92, 9.51, 27.33], [1.95, 7.59, 28.46], [3.79, 13.29, 6.89], [3.79, 11.4, 8.05], [1.89, 13.29, 8.05], [1.89, 11.4, 9.2], [0.0, 13.29, 11.79], [0.0, 11.39, 12.94], [1.9, 13.29, 12.94], [1.9, 11.39, 14.09], [0.0, 13.29, 16.56], [0.0, 11.39, 17.71], [1.9, 13.29, 17.71], [1.9, 11.39, 18.86], [0.0, 13.29, 21.33], [0.0, 11.39, 22.48], [1.9, 13.29, 22.48], [1.9, 11.39, 23.64], [3.77, 13.28, 26.18], [3.79, 11.39, 27.35], [1.88, 13.28, 27.33], [1.89, 11.39, 28.5], [0.98, 2.56, 48.88], [2.87, 3.67, 48.23], [2.87, 13.59, 48.39], [0.97, 0.57, 47.79], [2.87, 1.63, 46.93], [2.88, 4.2, 45.81], [0.98, 5.25, 44.91], [0.98, 15.08, 44.76], [2.87, 2.13, 44.62], [0.98, 3.21, 43.74], [0.98, 5.72, 42.49], [0.98, 14.39, 41.63], [2.88, 1.41, 41.52], [0.98, 3.61, 41.4], [2.87, 4.69, 40.55], [0.98, 14.79, 39.29], [2.88, 0.69, 38.44], [0.98, 2.89, 38.32], [2.87, 5.09, 38.21], [2.87, 13.77, 37.35], [2.88, 1.1, 36.11], [0.98, 2.15, 35.28], [2.87, 4.4, 35.14], [2.89, 14.23, 34.98], [0.99, 0.1, 34.14], [0.99, 2.66, 33.0], [2.87, 3.69, 32.15], [0.93, 5.91, 31.76], [1.03, 0.62, 31.8], [2.94, 1.69, 31.08], [2.88, 10.15, 48.88], [0.98, 11.27, 48.23], [0.97, 5.99, 48.39], [2.87, 8.16, 47.79], [0.97, 9.23, 46.93], [0.98, 11.8, 45.81], [2.88, 12.85, 44.91], [2.87, 7.48, 44.76], [0.97, 9.73, 44.62], [2.87, 10.81, 43.74], [2.88, 13.31, 42.49], [2.88, 6.8, 41.63], [0.98, 9.0, 41.52], [2.87, 11.21, 41.4], [0.98, 12.29, 40.55], [2.88, 7.2, 39.29], [0.98, 8.28, 38.44], [2.88, 10.48, 38.32], [0.98, 12.69, 38.21], [0.98, 6.17, 37.35], [0.97, 8.69, 36.11], [2.87, 9.75, 35.28], [0.98, 11.99, 35.14], [0.97, 6.64, 34.98], [2.86, 7.69, 34.15], [2.86, 10.25, 33.0], [0.98, 11.28, 32.15], [2.92, 13.5, 31.76], [2.82, 8.22, 31.81], [0.91, 9.29, 31.09]], "largest_force_eV_per_A": 0.076}, "notes_on_the_results": {"warnings": ["r²SCAN all but closes SnO's gap, so its edges are less sure.", "In the slab of Nd₂O₂Se, the elements' potentials have shifted from the bulk's by amounts that differ by 0.51 eV, and their mean places its edges."]}, "run_times": ["structure search with the learned potential PET-MAD and D3 (140 atoms): 258 s on 16 vCPUs (AMD EPYC).", "r²SCAN+rVV10 potentials and edges of a bulk crystal in our DFT code, 2 runs (4 to 5 atoms): 5 to 7 s each on 16 vCPUs (AMD EPYC, Intel Xeon).", "HSE06 band edges of a bulk crystal in our DFT code (4 atoms): 8 s on 16 vCPUs (AMD EPYC).", "HSE06 band edges of a bulk crystal in our DFT code (5 atoms): 28 s on 16 vCPUs (AMD EPYC).", "r²SCAN+rVV10 relaxation of a slab in our DFT code, 3 runs (60 to 140 atoms): 63 to 611 s each on 16 vCPUs (AMD EPYC, Intel Xeon).", "r²SCAN+rVV10 single point of a slab in our DFT code, 3 runs (60 to 140 atoms): 71 to 294 s each on 16 vCPUs (Intel Xeon)."]}